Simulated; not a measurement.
{"formula": "Ca3Zn(SeO3)4", "space_group": "I4_1/a", "property": "band gap", "method": {"name": "HSE06, without phonons or spin–orbit coupling, but for the values that name the coupling", "program": "dft", "known_error": "In our tests on crystals other than halides to which it gave 4 to 6 eV, HSE06 missed 14 measured band gaps by 0.4 eV on average, nearly always too narrow, and 28 edges of absorption by as much, either way."}, "structure": {"origin_choice": 2, "cell": {"a": 7.559, "c": 22.613}, "sites": [["Ca", "4a", 0, 0.25, 0.125], ["Ca", "8e", 0, 0.25, 0.3006], ["Zn", "4b", 0, 0.25, 0.625], ["Se", "16f", 0.1673, 0.0699, 0.4413], ["O", "16f", 0.0833, 0.4454, 0.8753], ["O", "16f", 0.0974, 0.0623, 0.6751], ["O", "16f", 0.129, 0.3959, 0.0306]], "relaxed_in": "r²SCAN", "starting_structure": "a guess, made by putting other elements into another crystal's structure, and relaxing or resizing it with learned potentials"}, "values": {"band_gap_eV": 5.8, "gap_type": "direct", "valence_top_at": "Γ", "conduction_bottom_at": "Γ", "least_direct_gap_eV": 5.8, "band_gap_with_spin_orbit_eV": 5.79}, "ground_state": {"method": "r²SCAN", "program": "dft", "energy_above_hull_meV_per_atom": 0, "band_gap_eV": 4.8, "magnetic_order": "none"}, "notes_on_the_results": {"notes": ["The gap with spin–orbit coupling is HSE06's, less the 0.01 eV that the coupling takes from the gap in r²SCAN on this structure."]}, "run_times": {"this_property": ["HSE06 single point with band energies (40 atoms, 9 k-points, bands at 5 k-points): 36 s on 16 vCPUs (AMD EPYC).", "r²SCAN+SOC single point with band energies (40 atoms, 3×3×3 k-mesh, with a search for the band edges over many further k-points): 35 s on 16 vCPUs (AMD EPYC).", "Together these used 19 vCPU-minutes.", "Of these, the runs added for a study of the band edges with spin–orbit coupling (methods run: r²SCAN+SOC) used 9.3 vCPU-minutes.", "A calculation may also rest on runs that weren't added for it."]}}